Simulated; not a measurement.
{"formula": "Ru5AuAl6", "space_group": "Immm", "property": "plasma frequency and Fermi velocity", "method": {"name": "r²SCAN", "program": "The DFT code and BoltzTraP2 26.3.1", "known_error": "In our tests on 28 metals, its plasma frequencies missed the measured ones by 13% in the median and were mostly too high, most of all in the magnets Fe and FeSn, at 1.7 and 2.6 times the measured."}, "notes": ["BoltzTraP2 interpolated the bands from 1455 irreducible k-points. The sums over the Fermi surface are at 300 K, without spin–orbit coupling. The plasma frequency is Drude's, unscreened. All electrons are taken to have one mean free path λ, which isn't calculated. Correlations that make electrons heavier are left out."], "structure": {"cell": {"a": 4.242, "b": 6.04, "c": 12.679}, "sites": [["Ru", "2a", 0, 0, 0], ["Ru", "4i", 0, 0, 0.3428], ["Ru", "4j", 0.5, 0, 0.1691], ["Au", "2d", 0.5, 0, 0.5], ["Al", "4h", 0, 0.2727, 0.5], ["Al", "8l", 0, 0.238, 0.1739]], "relaxed_in": "r²SCAN", "starting_structure": "a guess, made by putting other elements into another crystal's structure, and relaxing or resizing it with learned potentials"}, "values": {"plasma_frequency_eV": 4.59, "rms_fermi_velocity_1e5_m_per_s": 6.05, "resistivity_times_mean_free_path_1e-16_ohm_m2": 14.9, "lowest_plasma_frequency_eV": 3.64, "highest_plasma_frequency_eV": 5.01, "resistivity_times_mean_free_path_along_best_axis_1e-16_ohm_m2": 12.2, "resistivity_times_mean_free_path_along_worst_axis_1e-16_ohm_m2": 22.7}, "ground_state": {"method": "r²SCAN", "program": "dft", "energy_above_hull_meV_per_atom": 0, "magnetic_order": "none"}, "notes_on_the_results": {"notes": ["The plasma frequency is 5.01 eV along a, 4.99 along b and 3.64 along c, with a root mean square of 4.59. On their own k-mesh, these sums have 0.30 states per eV and atom at the Fermi level.", "The resistivity times λ is 12.2 × 10⁻¹⁶ Ω m² along b, 13.2 along a and 22.7 along c, with a harmonic mean of 14.9."]}, "run_times": {"this_property": ["r²SCAN single point with band energies, 8 runs (12 atoms, 243 k-points): from 8 s (bands at 93 k-points) to 24 s (bands at 727 k-points) on 16 vCPUs (AMD EPYC), summing to 2.0 min.", "BoltzTraP2, band interpolation and Boltzmann transport, 4 runs (12 atoms, 8 bands): from 6 s (93 irreducible k-points) to 19 s (1,455 irreducible k-points) on 4 vCPUs, summing to 38 s.", "Together these used 34 vCPU-minutes."]}}